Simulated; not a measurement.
{"formula": "ZnMn4Se8", "space_group": "F-43m", "property": "Bader charges", "method": {"name": "r²SCAN, with Bader's analysis of the density", "program": "our DFT code", "known_error": "In our tests on over 100 crystals, our DFT code's and VASP's mean charges of an element differed by 0.01 e in the median, and by about 0.3 e at most, in perchlorates, where our DFT code's match a calculation with all the electrons."}, "notes": ["Sites are numbered by element in the order of the structure's list, and are given only where an element's atoms differ by 0.05 e or more.", "A Bader charge is not an oxidation state: in a salt it's usually smaller, and in an alloy it also counts how the atoms share the space.", "Our own script averages the atoms' charges, and gives any maximum of the density on a bond between two like atoms of a non-metal or metalloid to those atoms.", "Electrons between the atoms, as in an electride, count as an atom's unless the density has a maximum there.", "The remaining notes are on the crystal's structure and ground state.", "Without a U, r²SCAN can turn an insulating sulfide or selenide with moments into a metal, as r²SCAN did GaV₄S₈ in our tests, though most such metals had no gap in HSE06 either.", "r²SCAN can give a metal moments that are too large, or that the real one lacks, and can choose the wrong order."], "caution": "The crystal's structure or ground state is in some doubt; see the notes after the results.", "values": {"mean_charges_e": {"Zn": 0.81, "Mn": 1.19, "Se": -0.69}, "charges_of_unlike_sites_e": {"Se1": -0.76, "Se2": -0.63}, "mean_basin_volumes_Å3": {"Zn": 14.9, "Mn": 10.7, "Se": 28.3}}, "structure": {"cell": {"a": 10.438}, "sites": [["Zn", "4a", 0, 0, 0], ["Mn", "16e", 0.3809, 0.3809, 0.3809], ["Se", "16e", 0.1344, 0.1344, 0.1344], ["Se", "16e", 0.6201, 0.6201, 0.6201]], "relaxed_in": "r²SCAN", "starting_structure": "a guess, made by putting other elements into a known structure and scaling its cell"}, "ground_state": {"method": "r²SCAN", "program": "our DFT code", "energy_above_hull_meV_per_atom": 22, "magnetic_order": "ferromagnetic"}, "notes_on_the_results": {"notes": ["The remaining notes are on the crystal's structure and ground state.", "The Mn ions lie on a symmetry axis and, by a rough count from the net moment, may have their d level partly filled, and no run started from a Jahn–Teller distortion that alternates from ion to ion. So r²SCAN could have missed a gap that needs such a distortion, or an order of the orbitals or charges."]}, "run_times": {"this_property": ["Our DFT code, r²SCAN single point with Bader charges (13 atoms, 7×7×7 k-mesh, spin-polarised): 3.1 min on 4 vCPUs (Intel Xeon)."]}}